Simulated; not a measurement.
{"material": "R-3 ZnSnF₆(01-12) on R-3m RbSmS₂(10-14)", "family": "junctions of semiconductors and insulators", "design": {"substrate": "RbSmS2", "film": "ZnSnF6", "fit": 1}, "method": "One abrupt interface between two stoichiometric slabs in vacuum, at 0 K, with the film strained to the substrate. Indices are on the axes of each space group's standard setting. Each crystal was relaxed beforehand in r²SCAN+rVV10 in VASP. The learned potential PET-MAD ranked its faces and endings, and with D3 chose the arrangement, and but for magnetic metals and some other magnets set the film's thinning and inner displacements and each slab's far face, which DFT holds as they are. r²SCAN+rVV10 in our DFT code (PAW, 480 eV, dipole correction) relaxed up to 6 Å on each side of the interface, and the same atoms of each slab alone, for up to three pairs of endings. The values are those of the pair with the highest work of separation less the cost of its two cuts, which is the potential's less what the bare slabs gain in DFT. Band edges are those of the unstrained bulk crystals in HSE06, plus any spin–orbit shift from r²SCAN in VASP, lined up by the atoms' potentials in each slab's middle, and followed to the interface along any field there.", "check_against_measurements": {"summary": "The valence offsets were compared with published measurements on 103 pairs, whatever face was measured, and the conduction offsets on 40, many of them derived from measured gaps. They were 0.91 and 0.93 eV off (root mean square). Half of the valence offsets were within 0.38 eV, but 19 missed by over 1 eV, and the worst by 3.9 eV. Sorted afterwards, those with a face that is said to be made neutral by a partly filled plane, or with a warning of a field, did no better than predicting no change, and those with a gap of over 6 eV were about 1.2 eV off. The work and the dipole are unchecked. About a fifth of the library was added after this comparison: most of its magnets, ordered alloys and semimetals, every crystal of over 24 atoms, and those with Pr, Nd or a noble gas.", "properties": {"valence offset": {"bar": "missed, with a mean error in a change of 0.92 eV, against a bar of 0.35 and 1.76 for predicting no change", "least_change_taken_as_resolved": "0.95 eV"}, "conduction offset": {"bar": "missed, with a mean error in a change of 0.70 eV, against a bar of 0.35 and 1.42 for predicting no change", "least_change_taken_as_resolved": "0.95 eV"}}}, "known_limit": "Where our DFT code holds a lanthanide's 4f shell in the core, it uses pslibrary's PAW files with an added f projector. That projector was set by agreement with VASP, so a repeat in VASP isn't wholly independent. Our DFT code often warns that a k-mesh, which is shifted off Γ, lacks the crystal's symmetry. For 107 bulk crystals with that warning, the HSE06 gaps were within 0.1 eV of VASP's. Its effect on the slabs is untested.", "warnings": ["The 4f electrons of Sm are held in the core, as for a trivalent atom, by pslibrary's PAW files with an added f projector that was set by agreement with VASP.", "Nothing tests how far the two crystals would react in time, or whether this interface could be grown. Other faces, endings or oxygen contents can give very different values."], "caution": "Some of these results are doubtful; see the notes after them.", "substrate": {"formula": "RbSmS2", "space_group": "R-3m", "lattice_lengths_A": [4.138, 4.138, 22.897], "face": "(10-14)", "cells_in_the_ending": 1, "outer_planes_before_relaxing": "RbSmS, S at 0.4 Å", "on_the_relaxed_bare_face": "each element's outermost atom lies at a depth of 0.0 Å for Rb, 0.0 Å for S and 0.4 Å for Sm", "hse06_gap_eV": 3.09, "r2scan_rvv10_gap_without_spin_orbit_coupling_eV": 2.55, "spin_orbit_coupling_included": true, "bare_ionisation_energy_eV": 5.2, "bare_electron_affinity_eV": 2.11}, "film": {"formula": "ZnSnF6", "space_group": "R-3", "lattice_lengths_A": [5.0, 5.0, 13.991], "face": "(01-12)", "cells_in_the_ending": 1, "outer_planes_before_relaxing": "F, F₂ at 1.3 Å, ZnSn at 1.8 Å, F₂ at 2.4 Å (the cut goes through a plane of F₂, and leaves it partly filled, with F)", "on_the_relaxed_bare_face": "each element's outermost atom lies at a depth of 0.0 Å for F, 1.7 Å for Sn and 2.0 Å for Zn", "note": "The lattice lengths are the unstrained crystal's, and the bare levels the strained film's.", "hse06_gap_eV": 6.33, "r2scan_rvv10_gap_without_spin_orbit_coupling_eV": 4.55, "spin_orbit_coupling_included": true, "bare_ionisation_energy_eV": 11.89, "bare_electron_affinity_eV": 5.57}, "fit": "4 cells of ZnSnF₆(01-12) on 3 of RbSmS₂(10-14), with [2-1-10] along [3-2-1-1], in 111.8 Å² and 232 atoms; the film is strained by +3.1% and −1.2% in the plane and +0.0% along its normal", "values": {"valence_offset_eV": -5.88, "conduction_offset_eV": -2.64, "work_of_separation_J_per_m2": 0.3, "shortest_distance_across_A": 2.46, "interface_dipole_eV": 0.82, "alignment": "staggered (type II), with the lower conduction edge in ZnSnF₆ and the higher valence edge in RbSmS₂"}, "standard_errors": {"valence_offset_eV": 0.2, "conduction_offset_eV": 0.2, "interface_dipole_eV": 0.2}, "definitions": {"valence_offset_eV": "The film's valence edge less the substrate's.", "conduction_offset_eV": "The film's conduction edge less the substrate's.", "work_of_separation_J_per_m2": "The energy to part the interface into two relaxed slabs, with the film still strained.", "shortest_distance_across_A": "The shortest distance between an atom of the substrate and one of the film.", "interface_dipole_eV": "How far joining raises the film's levels against the substrate's, from where a common vacuum level puts them.", "standard_errors": "Rough allowances for tied endings, a field in a slab, charge in r²SCAN's bands or a semimetal's gap on the k-mesh. They aren't statistical, and leave out the method's own error."}, "search": ["the learned potential PET-MAD, with D3's dispersion, relaxed 32 placings, and has a work of separation of 0.62 J/m² for this one", "RbSmS₂ ends, before relaxing and in one cell of its face, in RbSmS, S at 0.4 Å", "ZnSnF₆ ends, before relaxing and in one cell of its face, in F, F₂ at 1.3 Å, ZnSn at 1.8 Å, F₂ at 2.4 Å (the cut goes through a plane of F₂, and leaves it partly filled, with F)", "the potential has no spin, and was given Y in place of Sm"], "other_endings": [], "bonding": "shortest distance across 2.46 Å (F–Sm, the film's atom first); contacts within 1.17 times their covalent radii and 0.7 Å of both atoms' shortest: F–Sm 1.8 per nm² at 2.46–2.47 Å, F–Rb 3.6 per nm² at 2.78–3.18 Å", "structure": {"cell_A": [[4.138, 9.005, 0.0], [-8.277, 9.005, 0.0], [0.0, 0.0, 50.4]], "symbols": "S Rb Sm S S Rb Sm S S Rb Sm S S Rb Sm S S Rb Sm S S Rb Sm S S Rb Sm S S Rb Sm S S Rb Sm S S Rb Sm S S Rb Sm S S Rb Sm S S Rb Sm S S Rb Sm S S Rb Sm S S Rb Sm S S Rb Sm S S Rb Sm S F F F Zn Sn F F F F F F Zn Sn F F F F F F Zn Sn F F F F F F Zn Sn F F F F F F Zn Sn F F F F F F Zn Sn F F F F F F Zn Sn F F F F F F Zn Sn F F F F F F Zn Sn F F F F F F Zn Sn F F F F F F Zn Sn F F F F F F Zn Sn F F F F F F Zn Sn F F F F F F Zn Sn F F F F F F Zn Sn F F F F F F Zn Sn F F F F F F Zn Sn F F F F F F Zn Sn F F F F F F Zn Sn F F F F F F Zn Sn F F F", "substrate_atoms": 72, "positions_from_the_learned_potential_A": [[-4.14, 11.27, 7.29], [-6.2, 8.54, 7.27], [-2.07, 12.98, 7.71], [-4.14, 5.89, 7.7], [-2.07, 13.09, 10.34], [-4.14, 10.41, 10.44], [-4.14, 14.99, 10.45], [-6.21, 7.82, 10.67], [-4.14, 14.9, 13.22], [-2.07, 12.3, 13.43], [-6.21, 7.8, 13.43], [-0.0, 9.71, 13.65], [-6.21, 7.79, 16.26], [-4.14, 14.21, 16.47], [-4.14, 9.7, 16.47], [-2.07, 11.61, 16.68], [-4.11, 9.66, 19.19], [-6.2, 7.08, 19.47], [-2.04, 11.54, 19.48], [0.01, 13.44, 19.62], [-2.04, 11.66, 22.15], [-4.07, 8.92, 22.75], [-4.14, 13.47, 22.15], [-2.18, 15.28, 22.54], [0.0, 2.27, 7.29], [2.07, 8.54, 7.27], [-6.21, 12.98, 7.71], [-4.14, 14.89, 7.7], [-6.21, 13.09, 10.34], [0.0, 1.41, 10.44], [-0.0, 5.98, 10.45], [2.07, 7.82, 10.67], [0.0, 5.89, 13.22], [-6.21, 12.3, 13.43], [2.07, 7.8, 13.43], [-4.14, 9.71, 13.65], [2.07, 7.79, 16.26], [0.0, 5.2, 16.47], [0.0, 0.7, 16.47], [-6.21, 11.61, 16.68], [-0.02, 0.66, 19.19], [2.04, 7.06, 19.48], [-6.22, 11.5, 19.47], [-4.14, 13.39, 19.52], [-6.13, 11.5, 22.13], [4.12, 8.97, 22.72], [0.01, 4.41, 22.36], [2.06, 6.1, 22.47], [0.0, 11.27, 7.29], [-2.06, 8.54, 7.27], [-2.07, 3.98, 7.71], [0.0, 5.89, 7.7], [-2.07, 4.09, 10.34], [0.0, 10.41, 10.44], [-4.14, 5.98, 10.45], [-2.07, 7.82, 10.67], [-4.14, 5.89, 13.22], [-2.07, 3.3, 13.43], [-2.07, 7.8, 13.43], [-0.0, 0.71, 13.65], [-2.07, 7.79, 16.26], [-4.14, 5.2, 16.47], [0.0, 9.7, 16.47], [-2.07, 2.61, 16.68], [0.01, 9.68, 19.19], [-2.02, 7.06, 19.52], [-2.09, 2.55, 19.51], [-0.01, 4.35, 19.61], [-2.15, 2.6, 22.23], [0.04, 9.0, 23.07], [-4.16, 4.58, 22.38], [-2.0, 6.23, 22.59], [-4.13, 12.04, 43.13], [-3.13, 9.71, 41.9], [-0.76, 8.06, 41.77], [-0.58, 12.46, 41.19], [-4.24, 11.3, 41.39], [-2.52, 12.19, 40.85], [-0.25, 10.57, 40.78], [-4.31, 10.64, 39.51], [-2.19, 8.62, 39.38], [-4.22, 13.08, 38.15], [-1.86, 11.34, 38.1], [-3.84, 11.2, 37.59], [-0.22, 12.32, 37.59], [-0.66, 8.82, 37.07], [-3.48, 9.3, 37.03], [-0.28, 11.56, 35.76], [-3.34, 11.77, 35.73], [-2.21, 9.52, 34.46], [-5.03, 10.0, 34.41], [0.22, 12.13, 33.91], [-3.4, 11.01, 33.91], [-1.77, 12.0, 33.39], [-4.6, 12.49, 33.35], [-3.47, 10.24, 32.08], [-1.35, 8.2, 32.05], [-3.33, 12.71, 30.78], [-0.98, 10.94, 30.73], [-2.96, 10.81, 30.25], [0.66, 11.95, 30.26], [-4.94, 10.64, 29.65], [-2.56, 8.94, 29.61], [0.55, 11.13, 28.44], [-2.48, 11.44, 28.3], [-1.28, 9.22, 27.08], [-4.2, 9.79, 26.87], [-1.0, 7.32, 26.75], [-2.47, 10.72, 26.47], [-0.79, 11.71, 26.0], [-3.59, 12.27, 25.83], [-2.44, 9.83, 24.76], [-6.2, 7.54, 43.13], [-1.07, 14.21, 41.9], [-2.83, 3.56, 41.77], [-2.65, 7.95, 41.19], [-2.17, 15.81, 41.39], [-4.59, 7.69, 40.85], [-2.32, 6.07, 40.78], [-2.24, 15.15, 39.51], [-0.12, 13.13, 39.38], [-6.28, 8.58, 38.15], [-3.93, 6.83, 38.1], [-5.91, 6.69, 37.59], [-2.29, 7.82, 37.59], [-2.72, 4.32, 37.07], [-1.41, 13.8, 37.03], [-2.35, 7.06, 35.76], [-5.41, 7.27, 35.73], [-4.28, 5.02, 34.46], [-2.96, 14.51, 34.41], [-1.85, 7.63, 33.91], [-5.47, 6.51, 33.91], [-3.84, 7.5, 33.39], [-6.67, 7.99, 33.35], [-1.4, 14.75, 32.08], [0.72, 12.71, 32.05], [-5.4, 8.21, 30.78], [-3.04, 6.44, 30.73], [-5.03, 6.31, 30.24], [-1.41, 7.45, 30.26], [-2.87, 15.15, 29.65], [-0.49, 13.44, 29.62], [-1.54, 6.61, 28.46], [-4.59, 6.91, 28.25], [-3.34, 4.72, 27.12], [-2.12, 14.29, 26.78], [1.09, 11.84, 26.71], [-4.52, 6.18, 26.42], [-2.88, 7.22, 26.01], [-5.58, 7.77, 25.77], [-4.35, 5.18, 24.74], [1.04, 9.79, 43.13], [2.04, 7.46, 41.9], [-3.87, 14.81, 41.77], [0.45, 1.2, 41.19], [0.93, 9.05, 41.39], [2.65, 9.94, 40.85], [-7.49, 8.32, 40.78], [0.86, 8.39, 39.51], [-5.29, 15.38, 39.38], [0.96, 10.83, 38.15], [3.32, 9.09, 38.1], [1.33, 8.94, 37.59], [-7.46, 10.07, 37.59], [-3.76, 15.57, 37.07], [1.69, 7.05, 37.03], [-7.53, 9.31, 35.76], [1.84, 9.52, 35.73], [2.96, 7.27, 34.46], [0.14, 7.75, 34.41], [-7.02, 9.88, 33.91], [1.77, 8.76, 33.91], [3.4, 9.75, 33.39], [0.58, 10.24, 33.35], [1.7, 7.99, 32.08], [-4.45, 14.96, 32.05], [1.84, 10.46, 30.78], [-4.08, 17.69, 30.73], [2.21, 8.56, 30.26], [-6.58, 9.7, 30.26], [0.24, 8.39, 29.66], [2.63, 6.7, 29.6], [-6.7, 8.88, 28.42], [2.77, 9.21, 28.34], [-4.43, 15.95, 26.92], [0.98, 7.55, 26.98], [-4.09, 14.03, 26.65], [2.66, 8.52, 26.52], [-8.02, 9.4, 25.94], [1.51, 10.09, 25.97], [2.42, 8.02, 24.68], [-1.03, 5.29, 43.13], [-0.03, 2.95, 41.9], [-5.94, 10.31, 41.77], [2.52, 5.7, 41.19], [-1.14, 4.55, 41.39], [0.58, 5.44, 40.85], [-5.42, 12.82, 40.78], [-1.21, 3.89, 39.51], [-7.36, 10.88, 39.38], [-1.11, 6.33, 38.15], [1.25, 4.58, 38.1], [-0.74, 4.44, 37.59], [-5.39, 14.58, 37.59], [-5.83, 11.07, 37.07], [-0.38, 2.55, 37.03], [-5.46, 13.81, 35.76], [-0.23, 5.02, 35.73], [0.89, 2.77, 34.46], [-1.93, 3.25, 34.41], [-4.96, 14.38, 33.91], [-0.3, 4.25, 33.91], [1.33, 5.25, 33.39], [-1.49, 5.74, 33.35], [-0.36, 3.49, 32.08], [-6.52, 10.45, 32.05], [-0.23, 5.96, 30.78], [-6.15, 13.19, 30.73], [0.14, 4.06, 30.25], [-4.51, 14.2, 30.25], [-1.83, 3.88, 29.65], [0.57, 2.19, 29.59], [-4.61, 13.41, 28.41], [0.69, 4.63, 28.29], [-6.51, 11.43, 26.75], [-1.06, 3.02, 26.85], [-6.15, 9.48, 26.68], [0.61, 4.02, 26.42], [-5.96, 13.94, 25.94], [-0.51, 5.61, 25.94], [0.31, 3.55, 24.54]], "relaxed_positions_A": [[-4.14, 11.27, 7.29], [-6.2, 8.54, 7.27], [-2.07, 12.98, 7.71], [-4.14, 5.89, 7.7], [-2.07, 13.09, 10.34], [-4.14, 10.41, 10.44], [-4.14, 14.99, 10.45], [-6.21, 7.82, 10.67], [-4.14, 14.9, 13.22], [-2.07, 12.3, 13.43], [-6.21, 7.8, 13.43], [0.0, 9.71, 13.65], [-6.21, 7.79, 16.26], [-4.14, 14.21, 16.47], [-4.14, 9.7, 16.47], [-2.07, 11.61, 16.68], [-4.11, 9.64, 19.29], [-6.21, 7.1, 19.51], [-2.04, 11.54, 19.51], [0.01, 13.51, 19.68], [-2.03, 11.65, 22.29], [-4.07, 8.98, 22.68], [-4.14, 13.5, 22.27], [-2.16, 15.38, 22.74], [0.0, 2.27, 7.29], [2.07, 8.54, 7.27], [-6.21, 12.98, 7.71], [-4.14, 14.89, 7.7], [-6.21, 13.09, 10.34], [0.0, 1.41, 10.44], [-0.0, 5.98, 10.45], [2.07, 7.82, 10.67], [0.0, 5.89, 13.22], [-6.21, 12.3, 13.43], [2.07, 7.8, 13.43], [-4.14, 9.71, 13.65], [2.07, 7.79, 16.26], [0.0, 5.2, 16.47], [0.0, 0.7, 16.47], [-6.21, 11.61, 16.68], [-0.02, 0.64, 19.3], [2.04, 7.07, 19.47], [-6.21, 11.5, 19.5], [-4.13, 13.47, 19.6], [-6.13, 11.52, 22.28], [4.11, 9.01, 22.69], [-0.0, 4.44, 22.41], [2.05, 6.21, 22.56], [0.0, 11.27, 7.29], [-2.06, 8.54, 7.27], [-2.07, 3.98, 7.71], [0.0, 5.89, 7.7], [-2.07, 4.09, 10.34], [0.0, 10.41, 10.44], [-4.14, 5.98, 10.45], [-2.07, 7.82, 10.67], [-4.14, 5.89, 13.22], [-2.07, 3.3, 13.43], [-2.07, 7.8, 13.43], [0.0, 0.71, 13.65], [-2.07, 7.79, 16.26], [-4.14, 5.2, 16.47], [0.0, 9.7, 16.47], [-2.07, 2.61, 16.68], [0.0, 9.65, 19.31], [-2.03, 7.08, 19.53], [-2.09, 2.54, 19.53], [-0.0, 4.42, 19.67], [-2.15, 2.6, 22.35], [0.03, 9.02, 22.92], [-4.15, 4.6, 22.42], [-1.99, 6.34, 22.74], [-4.12, 12.06, 43.13], [-3.12, 9.73, 41.9], [-0.75, 8.08, 41.77], [-0.57, 12.47, 41.19], [-4.23, 11.32, 41.39], [-2.51, 12.21, 40.85], [-0.24, 10.59, 40.78], [-4.3, 10.66, 39.51], [-2.17, 8.64, 39.38], [-4.2, 13.1, 38.15], [-1.84, 11.35, 38.1], [-3.83, 11.21, 37.59], [-0.2, 12.34, 37.59], [-0.64, 8.84, 37.07], [-3.47, 9.32, 37.03], [-0.27, 11.58, 35.76], [-3.32, 11.79, 35.73], [-2.2, 9.54, 34.46], [-5.02, 10.02, 34.41], [0.23, 12.15, 33.91], [-3.39, 11.03, 33.91], [-1.76, 12.02, 33.39], [-4.58, 12.51, 33.35], [-3.45, 10.26, 32.08], [-1.33, 8.22, 32.05], [-3.32, 12.73, 30.78], [-0.96, 10.96, 30.73], [-2.94, 10.84, 30.2], [0.67, 11.96, 30.25], [-4.93, 10.68, 29.7], [-2.57, 8.95, 29.66], [0.57, 11.17, 28.44], [-2.49, 11.44, 28.3], [-1.31, 9.23, 27.13], [-4.22, 9.85, 26.9], [-1.01, 7.35, 26.66], [-2.48, 10.72, 26.44], [-0.81, 11.72, 26.04], [-3.58, 12.29, 25.82], [-2.43, 9.76, 24.79], [-6.19, 7.56, 43.13], [-1.05, 14.23, 41.9], [-2.82, 3.57, 41.77], [-2.64, 7.97, 41.19], [-2.16, 15.82, 41.39], [-4.58, 7.7, 40.85], [-2.3, 6.09, 40.78], [-2.23, 15.16, 39.51], [-0.1, 13.14, 39.38], [-6.27, 8.6, 38.15], [-3.91, 6.85, 38.1], [-5.9, 6.71, 37.59], [-2.27, 7.84, 37.59], [-2.71, 4.33, 37.07], [-1.4, 13.82, 37.03], [-2.34, 7.07, 35.76], [-5.39, 7.29, 35.73], [-4.27, 5.04, 34.46], [-2.95, 14.52, 34.41], [-1.84, 7.65, 33.91], [-5.46, 6.52, 33.91], [-3.83, 7.52, 33.39], [-6.65, 8.0, 33.35], [-1.39, 14.76, 32.08], [0.73, 12.72, 32.05], [-5.38, 8.22, 30.78], [-3.03, 6.45, 30.73], [-5.01, 6.34, 30.19], [-1.4, 7.46, 30.25], [-2.87, 15.19, 29.7], [-0.51, 13.45, 29.68], [-1.5, 6.66, 28.45], [-4.6, 6.91, 28.28], [-3.37, 4.75, 27.22], [-2.14, 14.31, 26.83], [1.09, 11.91, 26.68], [-4.54, 6.19, 26.42], [-2.9, 7.24, 26.06], [-5.6, 7.79, 25.82], [-4.3, 5.08, 24.84], [1.05, 9.81, 43.13], [2.05, 7.47, 41.9], [-3.85, 14.83, 41.77], [0.46, 1.22, 41.19], [0.94, 9.07, 41.39], [2.67, 9.96, 40.85], [-7.48, 8.34, 40.78], [0.88, 8.41, 39.51], [-5.28, 15.39, 39.38], [0.97, 10.85, 38.15], [3.33, 9.1, 38.1], [1.35, 8.96, 37.59], [-7.45, 10.09, 37.59], [-3.75, 15.59, 37.07], [1.7, 7.07, 37.03], [-7.51, 9.33, 35.76], [1.85, 9.54, 35.73], [2.97, 7.29, 34.46], [0.15, 7.77, 34.41], [-7.01, 9.9, 33.91], [1.78, 8.77, 33.91], [3.42, 9.77, 33.39], [0.59, 10.25, 33.35], [1.72, 8.01, 32.08], [-4.44, 14.97, 32.05], [1.86, 10.48, 30.78], [-4.07, 17.71, 30.73], [2.23, 8.59, 30.22], [-6.57, 9.71, 30.24], [0.24, 8.44, 29.72], [2.62, 6.7, 29.64], [-6.68, 8.92, 28.43], [2.77, 9.19, 28.35], [-4.46, 15.98, 26.92], [0.96, 7.6, 26.99], [-4.09, 14.05, 26.6], [2.64, 8.54, 26.49], [-8.04, 9.45, 25.98], [1.51, 10.14, 26.0], [2.4, 8.07, 24.66], [-1.02, 5.31, 43.13], [-0.02, 2.97, 41.9], [-5.92, 10.33, 41.77], [2.53, 5.72, 41.19], [-1.12, 4.57, 41.39], [0.6, 5.45, 40.85], [-5.41, 12.84, 40.78], [-1.19, 3.91, 39.51], [-7.34, 10.89, 39.38], [-1.1, 6.35, 38.15], [1.26, 4.6, 38.1], [-0.72, 4.46, 37.59], [-5.38, 14.59, 37.59], [-5.81, 11.09, 37.07], [-0.36, 2.57, 37.03], [-5.44, 13.83, 35.76], [-0.22, 5.03, 35.73], [0.9, 2.79, 34.46], [-1.92, 3.27, 34.41], [-4.94, 14.4, 33.91], [-0.29, 4.27, 33.91], [1.35, 5.27, 33.39], [-1.48, 5.75, 33.35], [-0.35, 3.51, 32.08], [-6.51, 10.47, 32.05], [-0.21, 5.97, 30.78], [-6.13, 13.21, 30.73], [0.16, 4.08, 30.21], [-4.5, 14.21, 30.24], [-1.82, 3.93, 29.71], [0.55, 2.2, 29.64], [-4.58, 13.44, 28.41], [0.71, 4.65, 28.33], [-6.51, 11.45, 26.88], [-1.08, 3.07, 26.99], [-6.16, 9.51, 26.64], [0.6, 4.01, 26.46], [-5.98, 13.94, 25.99], [-0.51, 5.6, 25.98], [0.28, 3.44, 24.64]], "largest_force_eV_per_A": 0.077}, "notes_on_the_results": {"warnings": ["The slab of ZnSnF₆ carries a field, by which its levels are put 0.15 eV lower at the interface than in its middle. The values are less sure for that.", "ZnSnF₆'s bare levels, and so the dipole, are those of its partly filled plane, and may be far from a real surface's. So may the line-up, where the crystals hardly bond.", "In r²SCAN's narrower gaps the two crystals' bands overlap, so charge that passes between them may make the offsets too small."]}, "run_times": ["structure search with the learned potential PET-MAD and D3 (232 atoms): 964 s on 16 vCPUs (AMD EPYC).", "r²SCAN+rVV10 potentials and edges of a bulk crystal in our DFT code, 2 runs (4 to 8 atoms): 4 to 11 s each on 16 vCPUs (AMD EPYC).", "HSE06 band edges of a bulk crystal in our DFT code (4 atoms): 29 s on 16 vCPUs (AMD EPYC).", "HSE06 band edges of a bulk crystal in our DFT code (8 atoms): 13 s on 16 vCPUs (AMD EPYC).", "r²SCAN+rVV10 relaxation of a slab in our DFT code, 3 runs (72 to 232 atoms): 62 to 767 s each on 16 vCPUs (AMD EPYC, Intel Xeon).", "r²SCAN+rVV10 single point of a slab in our DFT code, 3 runs (72 to 232 atoms): 42 to 258 s each on 16 vCPUs (Intel Xeon)."]}